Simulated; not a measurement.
{"formula": "ZnTeO4", "space_group": "Pbcn", "property": "Bader charges", "method": {"name": "r²SCAN, with Bader's analysis of the density", "program": "our DFT code", "known_error": "In our tests on over 100 crystals, our DFT code's and VASP's mean charges of an element differed by 0.01 e in the median, and by about 0.3 e at most, in perchlorates, where our DFT code's match a calculation with all the electrons."}, "notes": ["A Bader charge is not an oxidation state: in a salt it's usually smaller, and in an alloy it also counts how the atoms share the space.", "Our own script averages the atoms' charges, and gives any maximum of the density on a bond between two like atoms of a non-metal or metalloid to those atoms.", "The values leave out spin–orbit coupling.", "The remaining notes are on the crystal's structure and ground state.", "The gap of an oxide of Zn, Cd, In or tetravalent Sn in r²SCAN is often half the real one."], "structure": {"cell": {"a": 4.678, "b": 5.569, "c": 10.332}, "sites": [["Zn", "4a", 0, 0, 0], ["Te", "4c", 0, 0.3085, 0.25], ["O", "8d", 0.1856, 0.2836, 0.0908], ["O", "8d", 0.2424, 0.046, 0.3244]], "relaxed_in": "r²SCAN", "starting_structure": "a guess, made by putting other elements into another crystal's structure, and relaxing or resizing it with learned potentials"}, "values": {"mean_charges_e": {"Zn": 1.44, "Te": 3.43, "O": -1.22}, "mean_basin_volumes_Å3": {"Zn": 8.9, "Te": 8.7, "O": 12.4}}, "ground_state": {"method": "r²SCAN", "program": "our DFT code", "energy_above_hull_meV_per_atom": 0, "magnetic_order": "none"}, "run_times": {"this_property": ["Our DFT code, r²SCAN single point with Bader charges (24 atoms, 144 k-points): 39 s on 4 vCPUs (AMD EPYC)."]}}